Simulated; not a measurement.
{"material": "Pnma Sn₂S₃(001) on P2₁/c As₂S₃(010)", "family": "junctions of semiconductors and insulators", "design": {"substrate": "As2S3", "film": "Sn2S3", "fit": 1}, "method": "One abrupt interface between two stoichiometric slabs in vacuum, at 0 K, with the film strained to the substrate. Indices are on the axes of each space group's standard setting. Each crystal was relaxed beforehand in r²SCAN+rVV10 in VASP. The learned potential PET-MAD ranked its faces and endings, and with D3 chose the arrangement, and but for magnetic metals and some other magnets set the film's thinning and inner displacements and each slab's far face, which DFT holds as they are. r²SCAN+rVV10 in our DFT code (PAW, 480 eV, dipole correction) relaxed up to 6 Å on each side of the interface, and the same atoms of each slab alone, for up to three pairs of endings. The values are those of the pair with the highest work of separation less the cost of its two cuts, which is the potential's less what the bare slabs gain in DFT. Band edges are those of the unstrained bulk crystals in HSE06, plus any spin–orbit shift from r²SCAN in VASP, lined up by the atoms' potentials in each slab's middle, and followed to the interface along any field there.", "check_against_measurements": {"summary": "The valence offsets were compared with published measurements on 103 pairs, whatever face was measured, and the conduction offsets on 40, many of them derived from measured gaps. They were 0.91 and 0.93 eV off (root mean square). Half of the valence offsets were within 0.38 eV, but 19 missed by over 1 eV, and the worst by 3.9 eV. Sorted afterwards, those with a face that is said to be made neutral by a partly filled plane, or with a warning of a field, did no better than predicting no change, and those with a gap of over 6 eV were about 1.2 eV off. The work and the dipole are unchecked. About a fifth of the library was added after this comparison: most of its magnets, ordered alloys and semimetals, every crystal of over 24 atoms, and those with Pr, Nd or a noble gas.", "properties": {"valence offset": {"bar": "missed, with a mean error in a change of 0.92 eV, against a bar of 0.35 and 1.76 for predicting no change", "least_change_taken_as_resolved": "0.95 eV"}, "conduction offset": {"bar": "missed, with a mean error in a change of 0.70 eV, against a bar of 0.35 and 1.42 for predicting no change", "least_change_taken_as_resolved": "0.95 eV"}}}, "warnings": ["Nothing tests how far the two crystals would react in time, or whether this interface could be grown. Other faces, endings or oxygen contents can give very different values."], "substrate": {"formula": "As2S3", "space_group": "P2_1/c", "lattice_lengths_A": [4.258, 9.609, 12.206], "face": "(010)", "cells_in_the_ending": 1, "outer_planes_before_relaxing": "S₂, As₂S at 0.9 Å, As₂S at 2.0 Å, S₂ at 2.7 Å", "on_the_relaxed_bare_face": "each element's outermost atom lies at a depth of 0.0 Å for S and 0.7 Å for As", "hse06_gap_eV": 2.7, "r2scan_rvv10_gap_without_spin_orbit_coupling_eV": 2.06, "spin_orbit_coupling_included": true, "bare_ionisation_energy_eV": 6.29, "bare_electron_affinity_eV": 3.59}, "film": {"formula": "Sn2S3", "space_group": "Pnma", "lattice_lengths_A": [8.954, 3.755, 14.103], "face": "(001)", "cells_in_the_ending": 1, "outer_planes_before_relaxing": "S, Sn at 0.6 Å, S at 1.5 Å, Sn at 2.3 Å", "on_the_relaxed_bare_face": "each element's outermost atom lies at a depth of 0.0 Å for S and 0.7 Å for Sn", "note": "The lattice lengths are the unstrained crystal's, and the bare levels the strained film's.", "hse06_gap_eV": 1.22, "r2scan_rvv10_gap_without_spin_orbit_coupling_eV": 0.81, "spin_orbit_coupling_included": true, "bare_ionisation_energy_eV": 5.6, "bare_electron_affinity_eV": 4.37}, "fit": "3 cells of Sn₂S₃(001) on 2 of As₂S₃(010), with [100] along [100], in 97.7 Å² and 200 atoms; the film is strained by +1.8% and −4.9% in the plane and +1.7% along its normal", "values": {"valence_offset_eV": 0.78, "conduction_offset_eV": -0.7, "work_of_separation_J_per_m2": 0.24, "shortest_distance_across_A": 3.25, "interface_dipole_eV": 0.09, "alignment": "straddling (type I), with the lower conduction edge in Sn₂S₃ and the higher valence edge in Sn₂S₃"}, "standard_errors": {}, "definitions": {"valence_offset_eV": "The film's valence edge less the substrate's.", "conduction_offset_eV": "The film's conduction edge less the substrate's.", "work_of_separation_J_per_m2": "The energy to part the interface into two relaxed slabs, with the film still strained.", "shortest_distance_across_A": "The shortest distance between an atom of the substrate and one of the film.", "interface_dipole_eV": "How far joining raises the film's levels against the substrate's, from where a common vacuum level puts them."}, "search": ["the learned potential PET-MAD, with D3's dispersion, relaxed 32 placings, and has a work of separation of 0.25 J/m² for this one", "As₂S₃ ends, before relaxing and in one cell of its face, in S₂, As₂S at 0.9 Å, As₂S at 2.0 Å, S₂ at 2.7 Å", "Sn₂S₃ ends, before relaxing and in one cell of its face, in S, Sn at 0.6 Å, S at 1.5 Å, Sn at 2.3 Å"], "other_endings": [], "bonding": "shortest distance across 3.25 Å (Sn–S, the film's atom first); contacts within 1.17 times their covalent radii and 0.7 Å of both atoms' shortest: none", "structure": {"cell_A": [[8.516, 0.0, 0.0], [-0.088, 11.472, 0.0], [0.0, 0.0, 60.48]], "symbols": "S S As As S S As As S S S S As As S S As As S S S S As As S S As As S S S S As As S S As As S S S S As As S S As As S S S S As As S S As As S S S S As As S S As As S S S S As As S S As As S S S Sn S Sn S S Sn S Sn S S Sn S Sn S S Sn S Sn S S Sn S Sn S S Sn S Sn S S Sn S Sn S S Sn S Sn S S Sn S Sn S S Sn S Sn S S Sn S Sn S S Sn S Sn S S Sn S Sn S S Sn S Sn S S Sn S Sn S S Sn S Sn S S Sn S Sn S S Sn S Sn S S Sn S Sn S S Sn S Sn S S Sn S Sn S S Sn S Sn S S Sn S Sn S S Sn S Sn S", "substrate_atoms": 80, "positions_from_the_learned_potential_A": [[0.11, 9.72, 6.67], [0.16, 4.65, 6.77], [1.6, 11.31, 7.35], [1.66, 3.08, 7.45], [2.47, 7.18, 7.67], [0.38, 1.44, 8.39], [3.75, 8.82, 8.65], [3.77, 5.61, 8.71], [2.23, 10.38, 9.3], [2.28, 4.01, 9.42], [2.02, 7.48, 11.48], [2.08, 1.14, 11.66], [0.55, 5.89, 12.21], [0.57, 2.69, 12.33], [3.93, 10.07, 12.48], [1.84, 4.33, 13.31], [2.65, 8.43, 13.46], [2.72, 0.15, 13.58], [4.16, 6.88, 14.13], [4.2, 1.75, 14.31], [-0.03, 9.72, 16.28], [0.0, 4.6, 16.46], [1.45, 11.32, 17.02], [1.51, 3.04, 17.14], [2.33, 7.14, 17.28], [0.24, 1.4, 18.12], [3.6, 8.78, 18.26], [3.62, 5.58, 18.39], [2.09, 10.33, 18.94], [2.14, 3.99, 19.12], [1.88, 7.55, 21.16], [1.94, 1.08, 21.3], [0.42, 5.92, 21.84], [0.43, 2.68, 21.89], [3.78, 10.08, 22.31], [1.72, 4.33, 22.85], [2.44, 8.43, 23.18], [2.52, 0.21, 23.29], [3.92, 6.83, 23.83], [4.0, 1.83, 23.92], [4.37, 9.72, 6.67], [4.42, 4.65, 6.77], [5.86, 11.31, 7.35], [5.92, 3.08, 7.45], [6.73, 7.18, 7.67], [4.64, 1.44, 8.39], [8.01, 8.82, 8.65], [8.03, 5.61, 8.71], [6.49, 10.38, 9.3], [6.54, 4.01, 9.42], [6.28, 7.48, 11.48], [6.34, 1.14, 11.66], [4.81, 5.89, 12.21], [4.83, 2.69, 12.33], [8.18, 10.07, 12.48], [6.1, 4.33, 13.31], [6.91, 8.43, 13.46], [6.98, 0.15, 13.58], [8.42, 6.88, 14.13], [8.46, 1.75, 14.31], [4.23, 9.72, 16.28], [4.26, 4.6, 16.46], [5.7, 11.32, 17.02], [5.77, 3.04, 17.14], [6.59, 7.14, 17.28], [4.5, 1.4, 18.12], [7.86, 8.78, 18.26], [7.88, 5.58, 18.39], [6.35, 10.33, 18.94], [6.4, 3.99, 19.12], [6.12, 7.54, 21.24], [6.18, 1.14, 21.29], [4.64, 5.92, 21.88], [4.67, 2.7, 21.92], [8.02, 10.07, 22.33], [5.94, 4.35, 22.91], [6.77, 8.39, 23.26], [6.81, 0.25, 23.28], [8.3, 6.79, 23.81], [8.34, 1.84, 23.89], [2.03, 2.91, 53.81], [0.34, 4.81, 53.08], [4.83, 4.83, 52.32], [3.24, 2.91, 51.62], [7.48, 2.92, 50.76], [1.66, 4.82, 50.81], [5.92, 4.83, 50.01], [4.31, 2.91, 49.28], [0.27, 2.94, 48.4], [7.05, 4.82, 47.77], [2.79, 4.83, 46.63], [4.52, 2.94, 46.0], [0.1, 2.91, 45.13], [1.7, 4.83, 44.38], [5.9, 4.82, 43.64], [3.24, 2.92, 43.59], [7.44, 2.91, 42.85], [0.52, 4.83, 42.09], [4.62, 4.81, 41.23], [6.35, 2.92, 40.6], [2.1, 2.92, 39.47], [0.37, 4.81, 38.84], [4.78, 4.84, 37.97], [3.19, 2.92, 37.21], [7.5, 2.92, 36.48], [1.64, 4.82, 36.43], [5.96, 4.83, 35.68], [4.36, 2.91, 34.93], [0.27, 2.94, 34.07], [7.05, 4.82, 33.43], [2.79, 4.83, 32.3], [4.52, 2.94, 31.67], [0.06, 2.91, 30.8], [1.65, 4.82, 30.05], [5.88, 4.82, 29.29], [3.22, 2.91, 29.29], [7.45, 2.91, 28.48], [0.54, 4.83, 27.75], [4.51, 4.8, 27.01], [6.21, 2.91, 26.33], [1.97, 10.56, 53.81], [0.37, 0.98, 53.08], [4.86, 1.0, 52.32], [3.18, 10.56, 51.62], [7.42, 10.56, 50.76], [1.69, 1.0, 50.81], [5.94, 1.0, 50.01], [4.26, 10.56, 49.28], [0.21, 10.59, 48.4], [7.08, 1.0, 47.77], [2.82, 1.0, 46.63], [4.46, 10.59, 46.0], [0.04, 10.56, 45.13], [1.72, 1.01, 44.38], [5.93, 1.0, 43.64], [3.18, 10.57, 43.59], [7.39, 10.56, 42.85], [0.55, 1.01, 42.09], [4.65, 0.98, 41.23], [6.29, 10.57, 40.6], [2.04, 10.57, 39.47], [0.4, 0.99, 38.84], [4.81, 1.02, 37.97], [3.13, 10.56, 37.21], [7.44, 10.57, 36.48], [1.67, 1.0, 36.43], [5.99, 1.01, 35.68], [4.3, 10.56, 34.93], [0.21, 10.59, 34.07], [7.08, 1.0, 33.43], [2.82, 1.0, 32.3], [4.46, 10.59, 31.67], [0.0, 10.56, 30.8], [1.68, 1.0, 30.06], [5.94, 0.98, 29.31], [3.15, 10.56, 29.3], [7.42, 10.56, 28.48], [0.57, 1.0, 27.75], [4.57, 0.99, 27.04], [6.19, 10.55, 26.3], [2.0, 6.73, 53.81], [0.31, 8.63, 53.08], [4.8, 8.65, 52.32], [3.21, 6.73, 51.62], [7.45, 6.74, 50.76], [1.63, 8.64, 50.81], [5.89, 8.65, 50.01], [4.29, 6.73, 49.28], [0.24, 6.76, 48.4], [7.02, 8.65, 47.77], [2.76, 8.65, 46.63], [4.49, 6.76, 46.0], [0.07, 6.73, 45.13], [1.67, 8.66, 44.38], [5.88, 8.64, 43.64], [3.21, 6.75, 43.59], [7.42, 6.73, 42.85], [0.49, 8.66, 42.09], [4.59, 8.63, 41.23], [6.32, 6.75, 40.6], [2.07, 6.75, 39.47], [0.34, 8.63, 38.84], [4.75, 8.66, 37.97], [3.16, 6.74, 37.21], [7.47, 6.74, 36.48], [1.62, 8.65, 36.43], [5.93, 8.66, 35.68], [4.33, 6.73, 34.93], [0.24, 6.76, 34.07], [7.02, 8.65, 33.43], [2.76, 8.65, 32.3], [4.49, 6.76, 31.67], [0.03, 6.74, 30.8], [1.62, 8.65, 30.06], [5.86, 8.65, 29.29], [3.19, 6.74, 29.3], [7.43, 6.73, 28.49], [0.51, 8.65, 27.75], [4.52, 8.62, 27.02], [6.19, 6.73, 26.34]], "relaxed_positions_A": [[0.11, 9.72, 6.67], [0.16, 4.65, 6.77], [1.6, 11.31, 7.35], [1.66, 3.08, 7.45], [2.47, 7.18, 7.67], [0.38, 1.44, 8.39], [3.75, 8.82, 8.65], [3.77, 5.61, 8.71], [2.23, 10.38, 9.3], [2.28, 4.01, 9.42], [2.02, 7.48, 11.48], [2.08, 1.14, 11.66], [0.55, 5.89, 12.21], [0.57, 2.69, 12.33], [3.93, 10.07, 12.48], [1.84, 4.33, 13.31], [2.65, 8.43, 13.46], [2.72, 0.15, 13.58], [4.16, 6.88, 14.13], [4.2, 1.75, 14.31], [-0.03, 9.72, 16.28], [0.0, 4.6, 16.46], [1.45, 11.32, 17.02], [1.51, 3.04, 17.14], [2.33, 7.14, 17.28], [0.24, 1.4, 18.12], [3.6, 8.78, 18.26], [3.62, 5.58, 18.39], [2.09, 10.33, 18.94], [2.14, 3.99, 19.12], [1.89, 7.56, 21.15], [1.95, 1.1, 21.29], [0.43, 5.91, 21.83], [0.45, 2.69, 21.89], [3.8, 10.09, 22.28], [1.72, 4.34, 22.88], [2.46, 8.45, 23.16], [2.54, 0.21, 23.27], [3.93, 6.84, 23.84], [4.02, 1.82, 23.92], [4.37, 9.72, 6.67], [4.42, 4.65, 6.77], [5.86, 11.31, 7.35], [5.92, 3.08, 7.45], [6.73, 7.18, 7.67], [4.64, 1.44, 8.39], [8.01, 8.82, 8.65], [8.03, 5.61, 8.71], [6.49, 10.38, 9.3], [6.54, 4.01, 9.42], [6.28, 7.48, 11.48], [6.34, 1.14, 11.66], [4.81, 5.89, 12.21], [4.83, 2.69, 12.33], [8.18, 10.07, 12.48], [6.1, 4.33, 13.31], [6.91, 8.43, 13.46], [6.98, 0.15, 13.58], [8.42, 6.88, 14.13], [8.46, 1.75, 14.31], [4.23, 9.72, 16.28], [4.26, 4.6, 16.46], [5.7, 11.32, 17.02], [5.77, 3.04, 17.14], [6.59, 7.14, 17.28], [4.5, 1.4, 18.12], [7.86, 8.78, 18.26], [7.88, 5.58, 18.39], [6.35, 10.33, 18.94], [6.4, 3.99, 19.12], [6.11, 7.54, 21.22], [6.19, 1.15, 21.27], [4.65, 5.92, 21.89], [4.69, 2.71, 21.92], [8.03, 10.07, 22.25], [5.94, 4.35, 22.94], [6.79, 8.4, 23.22], [6.83, 0.25, 23.25], [8.31, 6.8, 23.8], [8.35, 1.83, 23.89], [2.02, 2.9, 53.81], [0.33, 4.8, 53.09], [4.82, 4.82, 52.32], [3.23, 2.9, 51.62], [7.47, 2.91, 50.76], [1.65, 4.81, 50.82], [5.91, 4.82, 50.01], [4.31, 2.9, 49.29], [0.26, 2.93, 48.4], [7.04, 4.81, 47.77], [2.78, 4.82, 46.64], [4.51, 2.93, 46.01], [0.09, 2.9, 45.14], [1.69, 4.82, 44.38], [5.9, 4.81, 43.64], [3.23, 2.91, 43.6], [7.44, 2.9, 42.85], [0.51, 4.82, 42.1], [4.61, 4.8, 41.23], [6.34, 2.91, 40.6], [2.09, 2.91, 39.47], [0.36, 4.8, 38.84], [4.77, 4.83, 37.97], [3.18, 2.91, 37.22], [7.49, 2.91, 36.48], [1.64, 4.82, 36.43], [5.95, 4.82, 35.69], [4.35, 2.9, 34.94], [0.26, 2.93, 34.07], [7.04, 4.81, 33.44], [2.78, 4.82, 32.3], [4.51, 2.93, 31.67], [0.05, 2.9, 30.8], [1.65, 4.82, 30.06], [5.86, 4.82, 29.3], [3.22, 2.91, 29.29], [7.43, 2.91, 28.49], [0.52, 4.82, 27.77], [4.51, 4.79, 27.01], [6.21, 2.91, 26.33], [1.96, 10.55, 53.81], [0.36, 0.97, 53.09], [4.85, 0.99, 52.32], [3.17, 10.55, 51.62], [7.41, 10.56, 50.76], [1.68, 0.99, 50.82], [5.94, 0.99, 50.01], [4.25, 10.55, 49.29], [0.2, 10.58, 48.4], [7.07, 0.99, 47.77], [2.81, 0.99, 46.64], [4.45, 10.58, 46.01], [0.04, 10.55, 45.14], [1.72, 1.0, 44.38], [5.93, 0.99, 43.64], [3.17, 10.56, 43.6], [7.38, 10.55, 42.85], [0.54, 1.0, 42.1], [4.64, 0.97, 41.23], [6.28, 10.56, 40.6], [2.03, 10.56, 39.47], [0.39, 0.98, 38.84], [4.8, 1.01, 37.97], [3.12, 10.55, 37.22], [7.43, 10.56, 36.48], [1.67, 0.99, 36.43], [5.98, 1.0, 35.69], [4.29, 10.55, 34.94], [0.2, 10.58, 34.07], [7.07, 0.99, 33.44], [2.81, 0.99, 32.3], [4.45, 10.58, 31.67], [-0.01, 10.55, 30.8], [1.68, 1.0, 30.06], [5.91, 0.98, 29.31], [3.16, 10.56, 29.3], [7.4, 10.56, 28.49], [0.56, 1.0, 27.76], [4.57, 0.98, 27.01], [6.2, 10.54, 26.29], [1.99, 6.72, 53.81], [0.3, 8.62, 53.09], [4.79, 8.64, 52.32], [3.2, 6.72, 51.62], [7.44, 6.73, 50.76], [1.62, 8.64, 50.82], [5.88, 8.64, 50.01], [4.28, 6.72, 49.29], [0.23, 6.76, 48.4], [7.01, 8.64, 47.77], [2.75, 8.64, 46.64], [4.48, 6.76, 46.01], [0.06, 6.73, 45.14], [1.66, 8.65, 44.38], [5.87, 8.64, 43.64], [3.2, 6.74, 43.6], [7.41, 6.73, 42.85], [0.48, 8.65, 42.1], [4.58, 8.62, 41.23], [6.31, 6.74, 40.6], [2.06, 6.74, 39.47], [0.33, 8.62, 38.84], [4.74, 8.65, 37.97], [3.15, 6.73, 37.22], [7.46, 6.74, 36.48], [1.61, 8.64, 36.43], [5.92, 8.65, 35.69], [4.32, 6.72, 34.94], [0.23, 6.76, 34.07], [7.01, 8.64, 33.44], [2.75, 8.64, 32.3], [4.48, 6.76, 31.67], [0.02, 6.73, 30.8], [1.62, 8.65, 30.06], [5.84, 8.65, 29.29], [3.19, 6.74, 29.29], [7.41, 6.73, 28.5], [0.5, 8.65, 27.76], [4.52, 8.62, 27.01], [6.19, 6.73, 26.34]], "largest_force_eV_per_A": 0.023}, "run_times": ["structure search with the learned potential PET-MAD and D3 (200 atoms): 484 s on 16 vCPUs (AMD EPYC).", "r²SCAN+rVV10 potentials and edges of a bulk crystal in our DFT code, 2 runs (20 atoms): 8 to 20 s each on 16 vCPUs (AMD EPYC).", "HSE06 band edges of a bulk crystal in our DFT code (20 atoms): 20 s on 16 vCPUs (AMD EPYC).", "HSE06 band edges of a bulk crystal in our DFT code (20 atoms): 7 s on 60 vCPUs (AMD EPYC).", "r²SCAN+rVV10 relaxation of a slab in our DFT code, 3 runs (80 to 200 atoms): 135 to 425 s each on 16 vCPUs (Intel Xeon).", "r²SCAN+rVV10 single point of a slab in our DFT code, 3 runs (80 to 200 atoms): 112 to 338 s each on 16 vCPUs (Intel Xeon)."]}